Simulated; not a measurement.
{"formula": "Zr5As3S", "space_group": "P6_3/mcm", "property": "orbital make-up of the electronic states", "method": {"name": "r²SCAN, with Löwdin's projections of the states", "program": "our DFT code", "known_error": "In our tests on 61 crystals, our DFT code and VASP agreed within 0.05 eV on a centre and 1 point on a share nine times in ten, but another choice of orbitals often changes a share by 10 to 60% of itself, and typically moves a centre by 0.1 eV, or by 0.3 for an early metal's d and 0.7 for a metal's p."}, "notes": ["Our DFT code projects the states on free atoms' orbitals, made orthogonal by Löwdin's method, and our own script averages over energy, so counts and shares are approximate.", "A shell's centre is the mean energy of the middle 80% of its filled states, over all its element's atoms, and its marks are the means around their 10% and 90% points. Its count includes its share of the bonds, so a formally empty shell has one too.", "Energies are from the Fermi level, and states are counted down to −17 eV. A shell may have gaps between its marks, so its centre is a mean and needn't be a level. Weight in a distant band can pull a mark far out, and the centre too.", "Densities of states are of both spins, and are converged to about 5%, except beside narrow peaks and in dips. Those at the Fermi level are averaged over about 0.1 eV, so beside a steep edge they take in its tail.", "The rest of the states lies in shells that aren't named, such as most elements' outer s, or in no orbital, as between the atoms. Most metals' empty p shells aren't projected on, so their neighbours' counts and shares take in part of that weight."], "values": {"filled_shells": {"Zr 4d": {"electrons_per_atom": 3.2, "centre_eV": -2.73, "lower_mark_eV": -7.8, "upper_mark_eV": -0.4}, "As 4s": {"electrons_per_atom": 1.5, "centre_eV": -12.02, "lower_mark_eV": -12.6, "upper_mark_eV": -10.2}, "As 4p": {"electrons_per_atom": 3.7, "centre_eV": -4.14, "lower_mark_eV": -5.8, "upper_mark_eV": -2.6}, "S 3p": {"electrons_per_atom": 4.4, "centre_eV": -5.87, "lower_mark_eV": -7.4, "upper_mark_eV": -3.2}}, "states_at_the_fermi_level_per_eV_per_atom": 0.49, "mean_states_per_eV_per_atom_in_ranges_from_the_fermi_level": {"−1.5 to 0 eV": 0.55, "−0.3 to 0 eV": 0.63, "0 to 0.3 eV": 0.4, "0 to 1.5 eV": 0.59}, "shares_at_the_fermi_level_percent": {"Zr 4d": 82, "As 4p": 7, "S 3p": 2, "As 4s": 1, "the rest": 8}, "states_at_the_fermi_level_per_eV_per_atom_of_its_element": {"Zr 4d": 0.73, "As 4s": 0.016, "As 4p": 0.11, "S 3p": 0.073}}, "structure": {"cell": {"a": 8.048, "c": 5.948}, "sites": [["Zr", "4d", "1/3", "2/3", 0], ["Zr", "6g", 0.2597, 0, 0.25], ["As", "6g", 0.6049, 0, 0.25], ["S", "2b", 0, 0, 0]], "relaxed_in": "r²SCAN", "starting_structure": "a guess, made by putting other elements into another crystal's structure, and relaxing or resizing it with learned potentials"}, "ground_state": {"method": "r²SCAN", "program": "our DFT code", "energy_above_hull_meV_per_atom": 98, "magnetic_order": "none"}, "notes_on_the_results": {"notes": ["Within 1.5 eV of the Fermi level the density of states, per eV and atom and averaged over about 0.1 eV, is highest (1.17) at the upper end of that range. Within 1.5 eV of the Fermi level it is lowest (0.33) at −0.80 eV."]}, "run_times": {"this_property": ["Our DFT code, r²SCAN single point with density of states (18 atoms, 150 k-points, 1,100-point k-mesh for the density of states): 55 s on 16 vCPUs (Intel Xeon)."]}}